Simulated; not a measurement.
{"material": "P4₂/nmc HfO₂(101) on P6₃/mmc WS₂(0001)", "family": "junctions of semiconductors and insulators", "design": {"substrate": "WS2", "film": "HfO2 P4_2/nmc", "fit": 1}, "method": "One abrupt interface between two stoichiometric slabs in vacuum, at 0 K, with the film strained to the substrate. Indices are on the axes of each space group's standard setting. Each crystal was relaxed beforehand in r²SCAN+rVV10 in VASP. The learned potential PET-MAD ranked its faces and endings, and with D3 chose the arrangement, and but for magnetic metals and some other magnets set the film's thinning and inner displacements and each slab's far face, which DFT holds as they are. r²SCAN+rVV10 in our DFT code (PAW, 480 eV, dipole correction) relaxed up to 6 Å on each side of the interface, and the same atoms of each slab alone, for up to three pairs of endings. The values are those of the pair with the highest work of separation less the cost of its two cuts, which is the potential's less what the bare slabs gain in DFT. Band edges are those of the unstrained bulk crystals in HSE06, plus any spin–orbit shift from r²SCAN in VASP, lined up by the atoms' potentials in each slab's middle, and followed to the interface along any field there.", "check_against_measurements": {"summary": "The valence offsets were compared with published measurements on 103 pairs, whatever face was measured, and the conduction offsets on 40, many of them derived from measured gaps. They were 0.91 and 0.93 eV off (root mean square). Half of the valence offsets were within 0.38 eV, but 19 missed by over 1 eV, and the worst by 3.9 eV. Sorted afterwards, those with a face that is said to be made neutral by a partly filled plane, or with a warning of a field, did no better than predicting no change, and those with a gap of over 6 eV were about 1.2 eV off. The work and the dipole are unchecked. About a fifth of the library was added after this comparison: most of its magnets, ordered alloys and semimetals, every crystal of over 24 atoms, and those with Pr, Nd or a noble gas.", "properties": {"valence offset": {"bar": "missed, with a mean error in a change of 0.92 eV, against a bar of 0.35 and 1.76 for predicting no change", "least_change_taken_as_resolved": "0.95 eV"}, "conduction offset": {"bar": "missed, with a mean error in a change of 0.70 eV, against a bar of 0.35 and 1.42 for predicting no change", "least_change_taken_as_resolved": "0.95 eV"}}}, "warnings": ["Nothing tests how far the two crystals would react in time, or whether this interface could be grown. Other faces, endings or oxygen contents can give very different values."], "substrate": {"formula": "WS2", "space_group": "P6_3/mmc", "lattice_lengths_A": [3.167, 3.167, 12.419], "face": "(0001)", "cells_in_the_ending": 1, "outer_planes_before_relaxing": "S, W at 1.6 Å", "on_the_relaxed_bare_face": "each element's outermost atom lies at a depth of 0.0 Å for S and 1.6 Å for W", "hse06_gap_eV": 1.5, "r2scan_rvv10_gap_without_spin_orbit_coupling_eV": 1.11, "spin_orbit_coupling_included": true, "bare_ionisation_energy_eV": 5.46, "bare_electron_affinity_eV": 3.95}, "film": {"formula": "HfO2", "space_group": "P4_2/nmc", "lattice_lengths_A": [3.564, 3.564, 5.152], "face": "(101)", "cells_in_the_ending": 1, "outer_planes_before_relaxing": "O₂, Hf₂ at 0.9 Å, O₂ at 1.6 Å, O₂ at 3.1 Å", "on_the_relaxed_bare_face": "each element's outermost atom lies at a depth of 0.0 Å for O and 0.8 Å for Hf", "note": "The lattice lengths are the unstrained crystal's, and the bare levels the strained film's.", "hse06_gap_eV": 6.3, "r2scan_rvv10_gap_without_spin_orbit_coupling_eV": 5.16, "spin_orbit_coupling_included": true, "bare_ionisation_energy_eV": 8.17, "bare_electron_affinity_eV": 1.86}, "fit": "3 cells of HfO₂(101) on 8 of WS₂(0001), with [10-1] along [11-20], in 69.5 Å² and 222 atoms; the film is strained by +2.6% and +1.1% in the plane and −1.8% along its normal", "values": {"valence_offset_eV": -2.63, "conduction_offset_eV": 2.17, "work_of_separation_J_per_m2": 0.35, "shortest_distance_across_A": 2.92, "interface_dipole_eV": 0.08, "alignment": "straddling (type I), with the lower conduction edge in WS₂ and the higher valence edge in WS₂"}, "standard_errors": {}, "definitions": {"valence_offset_eV": "The film's valence edge less the substrate's.", "conduction_offset_eV": "The film's conduction edge less the substrate's.", "work_of_separation_J_per_m2": "The energy to part the interface into two relaxed slabs, with the film still strained.", "shortest_distance_across_A": "The shortest distance between an atom of the substrate and one of the film.", "interface_dipole_eV": "How far joining raises the film's levels against the substrate's, from where a common vacuum level puts them."}, "search": ["the learned potential PET-MAD, with D3's dispersion, relaxed 32 placings, and has a work of separation of 0.39 J/m² for this one", "WS₂ ends, before relaxing and in one cell of its face, in S, W at 1.6 Å", "HfO₂ ends, before relaxing and in one cell of its face, in O₂, Hf₂ at 0.9 Å, O₂ at 1.6 Å, O₂ at 3.1 Å"], "other_endings": [], "bonding": "shortest distance across 2.92 Å (O–S, the film's atom first); contacts within 1.17 times their covalent radii and 0.7 Å of both atoms' shortest: none", "structure": {"cell_A": [[6.335, 0.0, 0.0], [0.0, 10.972, 0.0], [0.0, 0.0, 57.6]], "symbols": "S W S S W S S W S S W S S W S S W S S W S S W S S W S S W S S W S S W S S W S S W S S W S S W S S W S S W S S W S S W S S W S S W S S W S S W S S W S S W S S W S S W S S W S S W S S W S S W S O O Hf Hf O O O O Hf Hf O O O O Hf Hf O O O O Hf Hf O O O O Hf Hf O O O O Hf Hf O O O O Hf Hf O O O O Hf Hf O O O O Hf Hf O O O O Hf Hf O O O O Hf Hf O O O O Hf Hf O O O O Hf Hf O O O O Hf Hf O O O O Hf Hf O O O O Hf Hf O O O O Hf Hf O O O O Hf Hf O O O O Hf Hf O O O O Hf Hf O O O O Hf Hf O O", "substrate_atoms": 96, "positions_from_the_learned_potential_A": [[1.58, 0.91, 7.12], [6.33, 1.83, 8.68], [1.58, 0.91, 10.24], [-0.0, 1.83, 13.3], [1.58, 0.91, 14.86], [-0.0, 1.83, 16.42], [1.58, 0.91, 19.51], [-0.0, 1.83, 21.07], [1.58, 0.91, 22.63], [6.31, 1.82, 25.7], [1.56, 0.93, 27.27], [6.29, 1.84, 28.83], [4.75, 0.91, 7.12], [3.17, 1.83, 8.68], [4.75, 0.91, 10.24], [3.17, 1.83, 13.3], [4.75, 0.91, 14.86], [3.17, 1.83, 16.42], [4.75, 0.91, 19.51], [3.17, 1.83, 21.07], [4.75, 0.91, 22.63], [3.14, 1.83, 25.7], [4.72, 0.92, 27.27], [3.14, 1.84, 28.82], [3.17, 3.66, 7.12], [1.58, 4.57, 8.68], [3.17, 3.66, 10.24], [1.58, 4.57, 13.3], [3.17, 3.66, 14.86], [1.58, 4.57, 16.42], [3.17, 3.66, 19.51], [1.58, 4.57, 21.07], [3.17, 3.66, 22.63], [1.56, 4.57, 25.68], [3.15, 3.66, 27.25], [1.57, 4.57, 28.79], [1.58, 6.4, 7.12], [6.33, 7.31, 8.68], [1.58, 6.4, 10.24], [-0.0, 7.31, 13.3], [1.58, 6.4, 14.86], [-0.0, 7.31, 16.42], [1.58, 6.4, 19.51], [-0.0, 7.31, 21.07], [1.58, 6.4, 22.63], [6.3, 7.33, 25.68], [1.55, 6.4, 27.23], [6.3, 7.32, 28.81], [0.0, 3.66, 7.12], [4.75, 4.57, 8.68], [0.0, 3.66, 10.24], [4.75, 4.57, 13.3], [6.33, 3.66, 14.86], [4.75, 4.57, 16.42], [6.33, 3.66, 19.51], [4.75, 4.57, 21.07], [6.33, 3.66, 22.63], [4.73, 4.58, 25.68], [6.31, 3.66, 27.25], [4.74, 4.6, 28.8], [4.75, 6.4, 7.12], [3.17, 7.31, 8.68], [4.75, 6.4, 10.24], [3.17, 7.31, 13.3], [4.75, 6.4, 14.86], [3.17, 7.31, 16.42], [4.75, 6.4, 19.51], [3.17, 7.31, 21.07], [4.75, 6.4, 22.63], [3.14, 7.33, 25.68], [4.73, 6.41, 27.24], [3.12, 7.31, 28.78], [3.17, 9.14, 7.12], [1.58, 10.06, 8.68], [3.17, 9.14, 10.24], [1.58, 10.06, 13.3], [3.17, 9.14, 14.86], [1.58, 10.06, 16.42], [3.17, 9.14, 19.51], [1.58, 10.06, 21.07], [3.17, 9.14, 22.63], [1.56, 10.07, 25.7], [3.14, 9.15, 27.25], [1.57, 10.07, 28.83], [0.0, 9.14, 7.12], [4.75, 10.06, 8.68], [0.0, 9.14, 10.24], [4.75, 10.06, 13.3], [6.33, 9.14, 14.86], [4.75, 10.06, 16.42], [6.33, 9.14, 19.51], [4.75, 10.06, 21.07], [6.33, 9.14, 22.63], [4.73, 10.06, 25.7], [6.32, 9.14, 27.26], [4.74, 10.04, 28.81], [3.93, 4.73, 50.48], [0.36, 3.28, 50.17], [2.62, 3.43, 49.48], [5.74, 5.1, 49.63], [1.83, 5.19, 48.95], [4.45, 2.98, 48.66], [5.97, 4.87, 47.61], [2.32, 3.34, 47.27], [4.64, 3.31, 46.66], [1.47, 5.2, 46.74], [3.81, 5.11, 46.12], [0.16, 3.1, 45.83], [1.63, 5.05, 44.68], [4.34, 3.23, 44.38], [0.34, 3.22, 43.78], [3.5, 5.06, 43.84], [5.83, 5.05, 43.25], [2.21, 3.23, 42.95], [3.68, 5.05, 41.8], [0.06, 3.23, 41.5], [2.4, 3.22, 40.9], [5.55, 5.06, 40.97], [1.55, 5.05, 40.37], [4.26, 3.23, 40.07], [5.73, 5.05, 38.92], [2.11, 3.23, 38.62], [4.45, 3.22, 38.03], [1.27, 5.06, 38.09], [3.6, 5.05, 37.49], [6.31, 3.23, 37.19], [1.45, 5.2, 36.05], [4.14, 3.16, 35.76], [0.11, 3.09, 35.13], [3.31, 4.97, 35.24], [5.61, 4.94, 34.62], [1.95, 3.41, 34.31], [3.48, 5.22, 33.23], [6.12, 3.13, 32.9], [2.2, 3.19, 32.28], [5.29, 4.88, 32.36], [1.26, 5.03, 31.75], [4.0, 3.51, 31.4], [3.93, 8.38, 50.48], [0.36, 6.93, 50.17], [2.62, 7.09, 49.48], [5.74, 8.75, 49.63], [1.83, 8.84, 48.95], [4.45, 6.64, 48.66], [5.97, 8.52, 47.61], [2.32, 7.0, 47.27], [4.64, 6.96, 46.66], [1.47, 8.85, 46.74], [3.81, 8.76, 46.12], [0.16, 6.76, 45.83], [1.63, 8.71, 44.68], [4.34, 6.89, 44.38], [0.34, 6.88, 43.78], [3.5, 8.71, 43.84], [5.83, 8.71, 43.25], [2.21, 6.88, 42.95], [3.68, 8.71, 41.8], [0.06, 6.89, 41.5], [2.4, 6.88, 40.9], [5.55, 8.71, 40.97], [1.55, 8.71, 40.37], [4.26, 6.88, 40.07], [5.73, 8.71, 38.92], [2.11, 6.89, 38.62], [4.45, 6.88, 38.03], [1.27, 8.71, 38.09], [3.6, 8.71, 37.49], [6.31, 6.88, 37.19], [1.45, 8.84, 36.03], [4.16, 6.84, 35.74], [0.15, 6.74, 35.14], [3.31, 8.63, 35.19], [5.64, 8.61, 34.58], [2.01, 7.05, 34.28], [3.5, 8.91, 33.16], [6.16, 6.73, 32.98], [2.24, 6.81, 32.27], [5.37, 8.46, 32.4], [1.24, 8.6, 31.71], [4.12, 7.04, 31.48], [3.93, 1.07, 50.48], [0.36, 10.59, 50.17], [2.62, 10.75, 49.48], [5.74, 1.44, 49.63], [1.83, 1.53, 48.95], [4.45, 10.3, 48.66], [5.97, 1.21, 47.61], [2.32, 10.66, 47.27], [4.64, 10.62, 46.66], [1.47, 1.54, 46.74], [3.81, 1.45, 46.12], [0.16, 10.42, 45.83], [1.63, 1.39, 44.68], [4.34, 10.54, 44.38], [0.34, 10.54, 43.78], [3.5, 1.4, 43.84], [5.83, 1.39, 43.25], [2.21, 10.54, 42.95], [3.68, 1.39, 41.8], [0.06, 10.54, 41.5], [2.4, 10.54, 40.9], [5.55, 1.4, 40.97], [1.55, 1.39, 40.37], [4.26, 10.54, 40.07], [5.73, 1.39, 38.92], [2.11, 10.54, 38.62], [4.45, 10.54, 38.03], [1.27, 1.4, 38.09], [3.6, 1.39, 37.49], [6.31, 10.54, 37.19], [1.42, 1.46, 36.03], [4.15, 10.49, 35.73], [0.15, 10.42, 35.13], [3.29, 1.31, 35.23], [5.63, 1.28, 34.56], [1.99, 10.7, 34.23], [3.51, 1.73, 33.27], [6.11, 10.42, 32.84], [2.13, 10.48, 32.21], [5.29, 1.24, 32.36], [1.26, 1.37, 31.74], [3.91, 0.0, 31.42]], "relaxed_positions_A": [[1.58, 0.91, 7.12], [6.33, 1.83, 8.68], [1.58, 0.91, 10.24], [0.0, 1.83, 13.3], [1.58, 0.91, 14.86], [0.0, 1.83, 16.42], [1.58, 0.91, 19.51], [0.0, 1.83, 21.07], [1.58, 0.91, 22.63], [6.31, 1.83, 25.69], [1.56, 0.93, 27.26], [6.3, 1.84, 28.82], [4.75, 0.91, 7.12], [3.17, 1.83, 8.68], [4.75, 0.91, 10.24], [3.17, 1.83, 13.3], [4.75, 0.91, 14.86], [3.17, 1.83, 16.42], [4.75, 0.91, 19.51], [3.17, 1.83, 21.07], [4.75, 0.91, 22.63], [3.15, 1.83, 25.69], [4.72, 0.91, 27.26], [3.14, 1.84, 28.82], [3.17, 3.66, 7.12], [1.58, 4.57, 8.68], [3.17, 3.66, 10.24], [1.58, 4.57, 13.3], [3.17, 3.66, 14.86], [1.58, 4.57, 16.42], [3.17, 3.66, 19.51], [1.58, 4.57, 21.07], [3.17, 3.66, 22.63], [1.57, 4.57, 25.67], [3.15, 3.66, 27.24], [1.57, 4.57, 28.79], [1.58, 6.4, 7.12], [6.33, 7.31, 8.68], [1.58, 6.4, 10.24], [0.0, 7.31, 13.3], [1.58, 6.4, 14.86], [0.0, 7.31, 16.42], [1.58, 6.4, 19.51], [0.0, 7.31, 21.07], [1.58, 6.4, 22.63], [6.31, 7.33, 25.67], [1.56, 6.4, 27.22], [6.31, 7.31, 28.8], [0.0, 3.66, 7.12], [4.75, 4.57, 8.68], [0.0, 3.66, 10.24], [4.75, 4.57, 13.3], [6.33, 3.66, 14.86], [4.75, 4.57, 16.42], [6.33, 3.66, 19.51], [4.75, 4.57, 21.07], [6.33, 3.66, 22.63], [4.73, 4.58, 25.67], [6.31, 3.66, 27.24], [4.74, 4.6, 28.79], [4.75, 6.4, 7.12], [3.17, 7.31, 8.68], [4.75, 6.4, 10.24], [3.17, 7.31, 13.3], [4.75, 6.4, 14.86], [3.17, 7.31, 16.42], [4.75, 6.4, 19.51], [3.17, 7.31, 21.07], [4.75, 6.4, 22.63], [3.14, 7.33, 25.67], [4.72, 6.41, 27.23], [3.13, 7.31, 28.78], [3.17, 9.14, 7.12], [1.58, 10.06, 8.68], [3.17, 9.14, 10.24], [1.58, 10.06, 13.3], [3.17, 9.14, 14.86], [1.58, 10.06, 16.42], [3.17, 9.14, 19.51], [1.58, 10.06, 21.07], [3.17, 9.14, 22.63], [1.57, 10.07, 25.69], [3.15, 9.15, 27.25], [1.57, 10.07, 28.82], [0.0, 9.14, 7.12], [4.75, 10.06, 8.68], [0.0, 9.14, 10.24], [4.75, 10.06, 13.3], [6.33, 9.14, 14.86], [4.75, 10.06, 16.42], [6.33, 9.14, 19.51], [4.75, 10.06, 21.07], [6.33, 9.14, 22.63], [4.73, 10.06, 25.69], [6.32, 9.15, 27.24], [4.74, 10.04, 28.81], [3.93, 4.73, 50.5], [0.36, 3.28, 50.19], [2.62, 3.43, 49.51], [5.74, 5.1, 49.65], [1.83, 5.18, 48.97], [4.45, 2.98, 48.68], [5.97, 4.87, 47.63], [2.32, 3.34, 47.29], [4.64, 3.31, 46.68], [1.47, 5.2, 46.76], [3.8, 5.11, 46.15], [0.16, 3.1, 45.85], [1.63, 5.05, 44.7], [4.34, 3.23, 44.41], [0.34, 3.22, 43.81], [3.5, 5.06, 43.87], [5.83, 5.05, 43.27], [2.21, 3.23, 42.97], [3.68, 5.05, 41.82], [0.05, 3.23, 41.53], [2.39, 3.22, 40.93], [5.55, 5.06, 40.99], [1.55, 5.05, 40.4], [4.26, 3.23, 40.09], [5.73, 5.05, 38.94], [2.1, 3.23, 38.65], [4.44, 3.22, 38.05], [1.26, 5.06, 38.11], [3.6, 5.05, 37.52], [6.31, 3.23, 37.22], [1.44, 5.19, 36.08], [4.14, 3.16, 35.79], [0.11, 3.09, 35.15], [3.31, 4.97, 35.26], [5.6, 4.94, 34.65], [1.95, 3.4, 34.35], [3.47, 5.21, 33.26], [6.12, 3.13, 32.94], [2.21, 3.19, 32.32], [5.3, 4.89, 32.4], [1.26, 5.03, 31.77], [4.01, 3.51, 31.43], [3.93, 8.38, 50.5], [0.36, 6.93, 50.19], [2.62, 7.09, 49.51], [5.74, 8.75, 49.65], [1.83, 8.84, 48.97], [4.45, 6.64, 48.68], [5.97, 8.52, 47.63], [2.32, 7.0, 47.29], [4.64, 6.96, 46.68], [1.47, 8.85, 46.76], [3.8, 8.76, 46.15], [0.16, 6.76, 45.85], [1.63, 8.7, 44.7], [4.34, 6.89, 44.41], [0.34, 6.88, 43.81], [3.5, 8.71, 43.87], [5.83, 8.71, 43.27], [2.21, 6.88, 42.97], [3.68, 8.7, 41.82], [0.05, 6.89, 41.53], [2.39, 6.88, 40.93], [5.55, 8.71, 40.99], [1.55, 8.71, 40.4], [4.26, 6.88, 40.09], [5.73, 8.7, 38.94], [2.1, 6.89, 38.65], [4.44, 6.88, 38.05], [1.26, 8.71, 38.11], [3.6, 8.71, 37.52], [6.31, 6.88, 37.22], [1.45, 8.83, 36.06], [4.16, 6.84, 35.76], [0.15, 6.74, 35.17], [3.31, 8.64, 35.21], [5.63, 8.61, 34.61], [2.01, 7.05, 34.31], [3.49, 8.9, 33.18], [6.17, 6.73, 33.02], [2.24, 6.81, 32.31], [5.38, 8.46, 32.44], [1.24, 8.6, 31.74], [4.13, 7.03, 31.51], [3.93, 1.07, 50.5], [0.36, 10.59, 50.19], [2.62, 10.75, 49.51], [5.74, 1.44, 49.65], [1.83, 1.53, 48.97], [4.45, 10.3, 48.68], [5.97, 1.21, 47.63], [2.32, 10.66, 47.29], [4.64, 10.62, 46.68], [1.47, 1.54, 46.76], [3.8, 1.45, 46.15], [0.16, 10.42, 45.85], [1.63, 1.39, 44.7], [4.34, 10.54, 44.41], [0.34, 10.54, 43.81], [3.5, 1.4, 43.87], [5.83, 1.39, 43.27], [2.21, 10.54, 42.97], [3.68, 1.39, 41.82], [0.05, 10.54, 41.53], [2.39, 10.54, 40.93], [5.55, 1.4, 40.99], [1.55, 1.39, 40.4], [4.26, 10.54, 40.09], [5.73, 1.39, 38.94], [2.1, 10.54, 38.65], [4.44, 10.54, 38.05], [1.26, 1.4, 38.11], [3.6, 1.39, 37.52], [6.31, 10.54, 37.22], [1.42, 1.46, 36.06], [4.15, 10.49, 35.76], [0.15, 10.42, 35.15], [3.29, 1.32, 35.25], [5.63, 1.27, 34.59], [1.99, 10.69, 34.26], [3.51, 1.73, 33.29], [6.12, 10.42, 32.87], [2.13, 10.48, 32.24], [5.3, 1.24, 32.4], [1.25, 1.37, 31.78], [3.91, 0.0, 31.46]], "largest_force_eV_per_A": 0.038}, "run_times": ["structure search with the learned potential PET-MAD and D3 (222 atoms): 463 s on 16 vCPUs (AMD EPYC).", "r²SCAN+rVV10 potentials and edges of a bulk crystal in our DFT code, 2 runs (6 atoms): 4 to 7 s each on 16 vCPUs (AMD EPYC).", "HSE06 band edges of a bulk crystal in our DFT code, 2 runs (6 atoms): 7 to 10 s each on 16 vCPUs (AMD EPYC).", "r²SCAN+rVV10 relaxation of a slab in our DFT code, 3 runs (96 to 222 atoms): 67 to 755 s each on 16 vCPUs (AMD EPYC, Intel Xeon).", "r²SCAN+rVV10 single point of a slab in our DFT code, 3 runs (96 to 222 atoms): 49 to 334 s each on 16 vCPUs (AMD EPYC, Intel Xeon)."]}